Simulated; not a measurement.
{"series": "Core-level shifts of the host's atoms around a guest on a site of As next to Si on a site of B in zinc-blende BAs", "what_changes": "the guest and the charge, and with them at times the shape or the kind of site", "about": "These values are gathered from the members' own records, and the series may have further members that aren't given here. A pair of members is compared in the methods that have both. The methods disagree on it if two put it in opposite orders, each by more than any stated margin, and it's otherwise too close to tell if one is within that margin. Signs are counted likewise. A percentage is null where the mean size is within the margin. Agreement between methods doesn't show that they're right.", "quantities": [{"quantity": "the As 3d shift of any As that is bonded to H, or else of the defect's own As, or else of the one whose bonds it changes most, or if our count of bonds finds none, of the one within 5.5 Å that has the largest initial-state shift, against its own site in the perfect crystal (or, if it's on none, the mean of the sites), in eV", "methods_and_checks": ["Each is a ΔSCF shift in VASP, with a whole core hole, on r²SCAN's structure in a cell of 216 sites, and is positive for a higher binding energy. A small v is a vacancy. This method missed its lab check: r²SCAN's shifts of hosts' atoms were a mean 56% off those measured for the same bonds at surfaces, at interfaces and in films, mostly too large at charged defects and too small at neutral ones, and its shifts of guests were 89% off. That of Si–H in silicon had the wrong sign, and no metal's line was checked. This PAW file for As freezes the shallow 3d shell that holds the hole, which can put its shifts off, above all beside O or F. With one k-point, atoms that should be alike beside a deep defect in silicon can differ in their places and shifts, and the most shifted of them is the one given. This host has shown the same error."], "members": [{"member": "C_As–Si_B(0)", "note": "The As is on or near a site of its own, 2.3 Å from the nearest part of the defect, and has 3 B at 2.05 to 2.08 Å and 1 Si at 2.33 Å. Another As's initial-state shift in r²SCAN is the other way, -0.15 eV against this one's +0.16.", "r²SCAN": 0.13, "HSE06": 0.14, "PBEsol": 0.13}, {"member": "Si_As–Si_B(0)", "note": "The As is on or near a site of its own, 2.3 Å from the nearest part of the defect, and has 3 B at 2.06 Å and 1 Si at 2.28 Å.", "r²SCAN": 0.12, "HSE06": 0.13, "PBEsol": 0.11}], "agreement": {"margin": 0.1, "all methods": {"on_each_member's_sign": {"agree": 2, "disagree": 0}, "on_each_pair's_order": {"agree": 0, "disagree": 0, "too_close_to_tell": 1}}, "HSE06 against r²SCAN": {"on_each_member's_sign": {"agree": 2, "disagree": 0}, "on_each_pair's_order": {"agree": 0, "disagree": 0, "too_close_to_tell": 1}, "mean_difference": 0.01, "mean_absolute_difference_as_percent_of_the_mean_size": 8.0, "mean_absolute_difference_in_changes_between_members_as_percent_of_their_mean_size": null}, "PBEsol against r²SCAN": {"on_each_member's_sign": {"agree": 2, "disagree": 0}, "on_each_pair's_order": {"agree": 0, "disagree": 0, "too_close_to_tell": 1}, "mean_difference": -0.005, "mean_absolute_difference_as_percent_of_the_mean_size": 4.0, "mean_absolute_difference_in_changes_between_members_as_percent_of_their_mean_size": null}}}]}